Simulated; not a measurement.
{"material": "Pm-3m LaZn(100) on F-43m TiNiSn(100)", "family": "metals on semiconductors and insulators", "design": {"substrate": "TiNiSn", "film": "LaZn", "fit": 1}, "method": "One abrupt interface between two stoichiometric slabs in vacuum, at 0 K, with the film strained to the substrate. Indices are on the axes of each space group's standard setting. Each crystal was relaxed beforehand in r²SCAN+rVV10 in VASP. The learned potential PET-MAD ranked its faces and endings, and with D3 chose the arrangement, and but for magnetic metals and some other magnets set the film's thinning and inner displacements and each slab's far face, which DFT holds as they are. r²SCAN+rVV10 in our DFT code (PAW, 480 eV, dipole correction) relaxed up to 6 Å on each side of the interface, and the same atoms of each slab alone, for up to three pairs of endings. The values are those of the pair with the highest work of separation less the cost of its two cuts, which is the potential's less what the bare slabs gain in DFT. Band edges are those of the unstrained bulk crystals in HSE06, plus any spin–orbit shift from r²SCAN in VASP, lined up by the atoms' potentials in each slab's middle, and followed to the interface along any field there.", "check_against_measurements": {"summary": "The barriers were compared with published measurements on 249 pairs, whatever face was measured and with a pair's two barriers related by its measured gap, and were 0.45 eV off for electrons and 0.53 for holes (root mean square), with the largest misses on wide gaps. Their differences between two substrates under one metal beat predicting none, though for electrons only narrowly without the gaps of over 5 eV, but those between two metals on one substrate didn't: they were 0.44 eV off against 0.38, though 70% of those measured at 0.2 eV or more had the right sign. The works were compared with those of 62 pairs, mostly from liquid drops on ceramics or glass and then raised by 28% (the median by which the solid metals' calculated surface energies exceed their liquids' measured surface tensions), and were 0.76 J/m² too high on average, most of all on nitrides, SiC and diamond, and their differences were worse than predicting none (1.04 against 0.54 J/m²). The dipole is unchecked. Where two metals' barriers were calculated to differ by 0.65 eV or more, the measured difference was typically a third of that, so a ranking of metals is the calculation's, and may not hold in real contacts. The 25 electron barriers that were calculated at 0.6 eV or less, with 1.5 eV or more for holes, were 0.5 eV too low on average. About a fifth of the library was added after this comparison: most of its magnets, ordered alloys and semimetals, every crystal of over 24 atoms, and those with Pr, Nd or a noble gas. Eleven electron barriers with those metals, seven of them Cr's, were then 0.77 eV off, or 0.43 without Cr on BN, which was 2.2 eV too low. Three more were stopped unfinished.", "properties": {"electron barrier": {"bar": "missed, with an error in a change of substrate of 0.63 eV, against a bar of 0.40 and 1.31 for predicting no change", "least_change_taken_as_resolved": "0.65 eV"}, "hole barrier": {"bar": "missed, with an error in a change of substrate of 0.80 eV, against a bar of 0.40 and 1.71 for predicting no change", "least_change_taken_as_resolved": "0.8 eV"}}, "failed": {"a barrier's change between two metals on one substrate": "an error of 0.44 eV, against a bar of 0.40 and 0.38 for predicting no change", "work of separation": "an error in a change of 1.04 J/m², against a bar of 0.45 and 0.54 for predicting no change"}}, "known_limit": "Against measurements of liquid metals on crystals with a gap, this method's works of separation did worse than predicting no change. They are those of ideal, clean faces, and can be many times the measured ones, above all on diamond, SiC and nitrides. Our DFT code often warns that a k-mesh, which is shifted off Γ, lacks the crystal's symmetry. For 107 bulk crystals with that warning, the HSE06 gaps were within 0.1 eV of VASP's. Its effect on the slabs is untested.", "warnings": ["Nothing tests how far the two crystals would react in time, or whether this interface could be grown. Other faces, endings or oxygen contents can give very different values."], "caution": "Some of these results are doubtful; see the notes after them.", "substrate": {"formula": "TiNiSn", "space_group": "F-43m", "lattice_lengths_A": [5.893, 5.893, 5.893], "face": "(100)", "cells_in_the_ending": 2, "outer_planes_before_relaxing": "Ni, Ti₂Sn₂ at 1.5 Å, Ni₂ at 2.9 Å", "on_the_relaxed_bare_face": "each element's outermost atom lies at a depth of 0.0 Å for Ni, 1.1 Å for Sn and 1.3 Å for Ti", "hse06_gap_eV": 0.6, "r2scan_rvv10_gap_without_spin_orbit_coupling_eV": 0.54, "spin_orbit_coupling_included": true, "bare_ionisation_energy_eV": 4.64, "bare_electron_affinity_eV": 4.04}, "film": {"formula": "LaZn", "space_group": "Pm-3m", "lattice_lengths_A": [3.736, 3.736, 3.736], "face": "(100)", "cells_in_the_ending": 1, "outer_planes_before_relaxing": "Zn, La at 1.9 Å", "on_the_relaxed_bare_face": "each element's outermost atom lies at a depth of 0.0 Å for Zn and 1.8 Å for La", "note": "The lattice lengths are the unstrained crystal's, and the bare levels the strained film's.", "bare_work_function_eV": 4.1}, "fit": "5 cells of LaZn(100) on 4 of TiNiSn(100), with [02-1] along [01-1], in 69.5 Å² and 136 atoms; the film is strained by −0.2% and −0.2% in the plane and +0.4% along its normal", "values": {"electron_barrier_eV": -0.03, "hole_barrier_eV": 0.62, "work_of_separation_J_per_m2": 2.7, "shortest_distance_across_A": 2.33, "interface_dipole_eV": 0.09}, "standard_errors": {"electron_barrier_eV": 0.2, "hole_barrier_eV": 0.2, "interface_dipole_eV": 0.2}, "definitions": {"electron_barrier_eV": "The substrate's conduction edge less the Fermi level.", "hole_barrier_eV": "The Fermi level less the substrate's valence edge.", "work_of_separation_J_per_m2": "The energy to part the interface into two relaxed slabs, with the film still strained.", "shortest_distance_across_A": "The shortest distance between an atom of the substrate and one of the film.", "interface_dipole_eV": "How far joining raises the film's levels against the substrate's, from where a common vacuum level puts them.", "standard_errors": "Rough allowances for tied endings, a field in a slab, charge in r²SCAN's bands or a semimetal's gap on the k-mesh. They aren't statistical, and leave out the method's own error."}, "search": ["the learned potential PET-MAD, with D3's dispersion, relaxed 32 placings of 2 pairs of endings, and has a work of separation of 2.75 J/m² for this one", "TiNiSn(100) is made neutral by a partly filled outer plane, and ends, before relaxing and in 2 cells of its face, in Ni, Ti₂Sn₂ at 1.5 Å, Ni₂ at 2.9 Å", "LaZn ends, before relaxing and in one cell of its face, in Zn, La at 1.9 Å"], "other_endings": ["in the same DFT with LaZn ending in La, Zn at 1.9 Å, which ranks 0.27 J/m² behind: electron barrier −0.03 eV, hole barrier 0.63 eV, dipole −1.08 eV and work of separation 2.45 J/m², with a bare work function of 2.94 eV for LaZn and La–Ni nearest across (its joined cell's furthest atom, of La, moved 0.78 Å; less sure, for charge in r²SCAN's own bands, a negative barrier and states deep in a bare slab's gap)"], "bonding": "shortest distance across 2.33 Å (Zn–Ni, the film's atom first); contacts within 1.17 times their covalent radii and 0.7 Å of both atoms' shortest: Zn–Ni 2.9 per nm² at 2.33 Å, La–Ni 2.9 per nm² at 2.61–2.62 Å, Zn–Sn 11.5 per nm² at 2.69–2.98 Å, Zn–Ti 8.6 per nm² at 2.71–2.95 Å", "structure": {"cell_A": [[0.0, 8.334, 0.0], [-8.334, 0.0, 0.0], [0.0, 0.0, 50.4]], "symbols": "Ni Ti Sn Ti Sn Ni Ni Ti Sn Ti Sn Ni Ni Ti Sn Ti Sn Ni Ni Ti Sn Ti Sn Ni Ni Ti Sn Ti Sn Ni Ni Ti Sn Ti Sn Ni Ni Ti Sn Ti Sn Ni Ni Ti Sn Ti Sn Ni Ni Ti Sn Ti Sn Ni Ni Ti Sn Ti Sn Ni Ni Ti Sn Ti Sn Ni Ni Ti Sn Ti Sn Ni Ni Ti Sn Ti Sn Ni Ni Ti Sn Ti Sn Ni Ni Ti Sn Ti Sn Ni Ni Ti Sn Ti Sn Ni La Zn La Zn La Zn La Zn La Zn La Zn La Zn La Zn La Zn La Zn La Zn La Zn La Zn La Zn La Zn La Zn La Zn La Zn La Zn La Zn", "substrate_atoms": 96, "positions_from_the_learned_potential_A": [[-8.33, 6.25, 6.92], [-1.96, 6.26, 8.27], [-0.0, 3.99, 8.01], [-2.21, 2.09, 8.27], [-4.17, 4.35, 8.01], [-2.08, 4.17, 9.61], [-6.25, 4.17, 9.61], [-4.17, 4.17, 11.06], [-6.25, 6.25, 11.11], [-8.33, 4.16, 11.06], [-6.25, 2.08, 11.11], [0.0, 6.25, 12.55], [0.0, 2.08, 12.55], [-2.08, 6.25, 14.03], [0.0, 4.17, 14.03], [-2.08, 2.08, 14.03], [0.0, 0.0, 14.03], [-2.08, 4.17, 15.5], [-6.25, 4.17, 15.5], [-4.17, 4.17, 16.97], [-2.08, 2.08, 16.97], [0.0, 4.17, 16.97], [-6.25, 2.08, 16.97], [0.0, 6.25, 18.45], [0.0, 2.08, 18.45], [-2.08, 6.25, 19.92], [0.0, 4.17, 19.92], [-2.08, 2.08, 19.92], [0.0, 0.0, 19.92], [-2.08, 4.17, 21.39], [-6.25, 4.17, 21.39], [-4.17, 4.17, 22.87], [-2.08, 2.08, 22.87], [0.0, 4.17, 22.87], [-6.25, 2.08, 22.87], [0.0, 6.25, 24.34], [0.0, 2.08, 24.34], [-2.08, 6.26, 25.8], [-0.0, 4.16, 25.78], [-2.09, 2.08, 25.8], [-0.0, 0.0, 25.83], [-2.08, 4.17, 27.24], [-6.25, 4.17, 27.22], [-8.29, 0.02, 28.82], [-2.14, 2.09, 28.74], [-0.06, 4.08, 28.69], [-6.19, 2.16, 28.73], [-0.04, 2.03, 30.1], [-4.17, 2.08, 6.92], [-6.12, 2.09, 8.27], [-4.17, 8.15, 8.01], [-6.38, 6.25, 8.27], [-0.0, 0.18, 8.01], [-6.25, 8.33, 9.61], [-2.08, 8.33, 9.61], [-8.33, 0.0, 11.06], [-2.09, 2.08, 11.11], [-4.17, 8.33, 11.06], [-2.08, 6.25, 11.11], [-4.17, 2.08, 12.55], [-4.17, 6.25, 12.55], [-6.25, 2.08, 14.03], [-4.17, 0.0, 14.03], [-6.25, 6.25, 14.03], [-4.17, 4.17, 14.03], [-6.25, 0.0, 15.5], [-2.08, 0.0, 15.5], [0.0, 0.0, 16.97], [-6.25, 6.25, 16.97], [-4.17, 0.0, 16.97], [-2.08, 6.25, 16.97], [-4.17, 2.08, 18.45], [-4.17, 6.25, 18.45], [-6.25, 2.08, 19.92], [-4.17, 0.0, 19.92], [-6.25, 6.25, 19.92], [-4.17, 4.17, 19.92], [-6.25, 0.0, 21.39], [-2.08, 0.0, 21.39], [0.0, 0.0, 22.87], [-6.25, 6.25, 22.87], [-4.17, 0.0, 22.87], [-2.08, 6.25, 22.87], [-4.17, 2.08, 24.34], [-4.17, 6.25, 24.34], [-6.25, 2.07, 25.8], [-4.17, 8.33, 25.83], [-6.26, 6.26, 25.8], [-4.17, 4.17, 25.78], [-6.25, 0.0, 27.32], [-2.08, 0.0, 27.3], [-4.12, 4.26, 28.68], [-6.32, 6.18, 28.73], [-4.22, 8.32, 28.83], [-2.03, 6.25, 28.74], [-4.14, 6.3, 30.09], [-4.58, 0.85, 43.48], [-2.08, 0.02, 41.81], [-4.58, 0.86, 39.87], [-2.08, 0.03, 38.06], [-4.58, 0.86, 36.19], [-2.07, 0.03, 34.8], [-4.28, 0.53, 33.02], [-2.08, 0.01, 30.81], [-1.25, 2.52, 43.48], [-7.08, 1.69, 41.81], [-1.25, 2.53, 39.87], [-7.08, 1.69, 38.06], [-1.25, 2.53, 36.19], [-6.9, 2.06, 34.09], [-1.34, 2.75, 32.16], [-6.52, 1.2, 31.27], [-2.92, 5.85, 43.48], [-0.41, 5.02, 41.81], [-2.92, 5.86, 39.87], [-0.42, 5.03, 38.06], [-2.92, 5.86, 36.19], [-0.09, 4.91, 34.18], [-2.81, 5.61, 32.17], [-0.07, 6.03, 30.58], [-7.92, 7.52, 43.48], [-5.41, 6.69, 41.81], [-7.92, 7.53, 39.87], [-5.42, 6.69, 38.06], [-7.92, 7.53, 36.19], [-5.6, 6.29, 34.07], [-8.22, 7.83, 33.01], [-5.96, 7.15, 31.28], [-6.25, 4.18, 43.48], [-3.75, 3.36, 41.81], [-6.25, 4.19, 39.87], [-3.75, 3.36, 38.06], [-6.25, 4.19, 36.19], [-4.05, 3.45, 34.2], [-6.25, 4.17, 31.78], [-4.1, 2.32, 30.58]], "relaxed_positions_A": [[-8.33, 6.25, 6.92], [-1.96, 6.26, 8.27], [-0.0, 3.99, 8.01], [-2.21, 2.09, 8.27], [-4.17, 4.35, 8.01], [-2.08, 4.17, 9.61], [-6.25, 4.17, 9.61], [-4.17, 4.17, 11.06], [-6.25, 6.25, 11.11], [-8.33, 4.16, 11.06], [-6.25, 2.08, 11.11], [0.0, 6.25, 12.55], [0.0, 2.08, 12.55], [-2.08, 6.25, 14.03], [0.0, 4.17, 14.03], [-2.08, 2.08, 14.03], [0.0, 0.0, 14.03], [-2.08, 4.17, 15.5], [-6.25, 4.17, 15.5], [-4.17, 4.17, 16.97], [-2.08, 2.08, 16.97], [0.0, 4.17, 16.97], [-6.25, 2.08, 16.97], [0.0, 6.25, 18.45], [0.0, 2.08, 18.45], [-2.08, 6.25, 19.92], [0.0, 4.17, 19.92], [-2.08, 2.08, 19.92], [0.0, 0.0, 19.92], [-2.08, 4.17, 21.39], [-6.25, 4.17, 21.39], [-4.17, 4.17, 22.87], [-2.08, 2.08, 22.87], [0.0, 4.17, 22.87], [-6.25, 2.08, 22.87], [0.0, 6.25, 24.34], [0.0, 2.08, 24.34], [-2.08, 6.26, 25.81], [0.0, 4.17, 25.78], [-2.08, 2.08, 25.81], [-0.0, 0.0, 25.85], [-2.08, 4.17, 27.22], [-6.25, 4.17, 27.23], [-8.3, 0.02, 28.86], [-2.15, 2.11, 28.75], [-0.05, 4.08, 28.67], [-6.19, 2.15, 28.73], [-0.04, 2.07, 30.08], [-4.17, 2.08, 6.92], [-6.12, 2.09, 8.27], [-4.17, 8.15, 8.01], [-6.38, 6.25, 8.27], [-0.0, 0.18, 8.01], [-6.25, 8.33, 9.61], [-2.08, 8.33, 9.61], [-8.33, 0.0, 11.06], [-2.09, 2.08, 11.11], [-4.17, 8.33, 11.06], [-2.08, 6.25, 11.11], [-4.17, 2.08, 12.55], [-4.17, 6.25, 12.55], [-6.25, 2.08, 14.03], [-4.17, 0.0, 14.03], [-6.25, 6.25, 14.03], [-4.17, 4.17, 14.03], [-6.25, 0.0, 15.5], [-2.08, 0.0, 15.5], [0.0, 0.0, 16.97], [-6.25, 6.25, 16.97], [-4.17, 0.0, 16.97], [-2.08, 6.25, 16.97], [-4.17, 2.08, 18.45], [-4.17, 6.25, 18.45], [-6.25, 2.08, 19.92], [-4.17, 0.0, 19.92], [-6.25, 6.25, 19.92], [-4.17, 4.17, 19.92], [-6.25, 0.0, 21.39], [-2.08, 0.0, 21.39], [0.0, 0.0, 22.87], [-6.25, 6.25, 22.87], [-4.17, 0.0, 22.87], [-2.08, 6.25, 22.87], [-4.17, 2.08, 24.34], [-4.17, 6.25, 24.34], [-6.25, 2.07, 25.8], [-4.17, 8.33, 25.85], [-6.25, 6.26, 25.81], [-4.17, 4.17, 25.78], [-6.25, 0.0, 27.33], [-2.08, 0.0, 27.32], [-4.12, 4.26, 28.67], [-6.32, 6.19, 28.74], [-4.2, 8.31, 28.86], [-2.01, 6.23, 28.75], [-4.13, 6.26, 30.08], [-4.58, 0.84, 43.62], [-2.08, 0.01, 41.96], [-4.58, 0.85, 40.02], [-2.08, 0.02, 38.21], [-4.58, 0.85, 36.34], [-2.08, 0.02, 34.84], [-4.33, 0.53, 33.06], [-2.08, 0.01, 30.85], [-1.25, 2.51, 43.62], [-7.08, 1.68, 41.96], [-1.25, 2.52, 40.02], [-7.08, 1.68, 38.21], [-1.25, 2.52, 36.34], [-6.94, 2.09, 34.2], [-1.37, 2.72, 32.24], [-6.58, 1.17, 31.26], [-2.92, 5.84, 43.62], [-0.41, 5.01, 41.96], [-2.91, 5.85, 40.02], [-0.41, 5.02, 38.21], [-2.91, 5.85, 36.34], [-0.1, 4.9, 34.33], [-2.8, 5.63, 32.24], [-0.08, 5.98, 30.61], [-7.92, 7.51, 43.62], [-5.41, 6.68, 41.96], [-7.91, 7.52, 40.02], [-5.41, 6.68, 38.21], [-7.91, 7.52, 36.34], [-5.57, 6.26, 34.19], [-8.17, 7.82, 33.05], [-5.91, 7.17, 31.27], [-6.25, 4.17, 43.62], [-3.75, 3.35, 41.96], [-6.25, 4.18, 40.02], [-3.75, 3.35, 38.21], [-6.25, 4.18, 36.34], [-4.06, 3.46, 34.34], [-6.25, 4.17, 31.83], [-4.08, 2.36, 30.6]], "largest_force_eV_per_A": 0.021}, "notes_on_the_results": {"warnings": ["Alone, the slab of TiNiSn has states deep in its gap, as a face that isn't fully reconstructed does. Its bare levels, the dipole and the work may therefore be far from a real surface's, and so may the line-up where the crystals hardly bond.", "The Fermi level has reached r²SCAN's own conduction band, whose carriers hold it back, so the barriers are less sure. The edges are read just behind the relaxed atoms.", "A negative barrier's size isn't reliable, since the edges were corrected after the charge had settled, and the k-mesh misses the band's extremum. It means that there is little or no barrier, and that the other is about the gap.", "In the joined cell, through much of the slab of LaZn, some distances between neighbours have changed by about 0.4 Å beyond any strain, so it may no longer have the structure that is named."]}, "run_times": ["structure search with the learned potential PET-MAD and D3 (136 atoms): 208 s on 16 vCPUs (AMD EPYC).", "r²SCAN+rVV10 potentials and edges of a bulk crystal in our DFT code (3 atoms): 7 s on 16 vCPUs (AMD EPYC).", "HSE06 band edges of a bulk crystal in our DFT code (3 atoms): 9 s on 16 vCPUs (Intel Xeon).", "r²SCAN+rVV10 relaxation of a slab in our DFT code, 3 runs (40 to 136 atoms): 117 to 3,670 s each on 16 vCPUs (Intel Xeon).", "r²SCAN+rVV10 single point of a slab in our DFT code (136 atoms): 1,161 s on 60 vCPUs (Intel Xeon).", "r²SCAN+rVV10 relaxation of a slab in our DFT code, 2 runs (96 to 136 atoms): 114 to 749 s each on 16 vCPUs (AMD EPYC, Intel Xeon).", "r²SCAN+rVV10 single point of a slab in our DFT code (96 atoms): 602 s on 16 vCPUs (Intel Xeon).", "r²SCAN+rVV10 single point of a slab in our DFT code, 2 runs (40 atoms): 278 to 329 s each on 16 vCPUs (Intel Xeon).", "r²SCAN+rVV10 single point of a slab in our DFT code (136 atoms): 249 s on 60 vCPUs (Intel Xeon)."]}